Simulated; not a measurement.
{"formula": "Ra2LaRuO6", "space_group": "Fm-3m", "property": "magnetic ground state among collinear orders", "method": {"name": "r²SCAN", "program": "dft", "known_error": "On insulators without a U in our tests, it told rightly whether a magnet has a net moment or is an antiferromagnet in 124 of 135, missed measured ordered moments by 0.4 μB on average, and gave an order to 9 of 22 that really have none."}, "notes": ["The moments are spins alone, and a site's is that within a sphere whose radius is about 0.4 of its atom's shortest bond. That holds only a third to three quarters of a 4d or 5d ion's spin.", "The values with spin–orbit coupling rest on a further run, with no atom moved and the spins started along c. All the others leave it out.", "Nearly all the compounds of Ra from which the hull is built are copies of like elements' compounds, so a missing competing phase is likelier than usual.", "The magnetic orders were compared without spin–orbit coupling, which is strong on Ru, and can change which is lowest."], "caution": "Some of these results are doubtful; see the notes after them.", "structure": {"cell": {"a": 8.648}, "sites": [["Ra", "8c", 0.25, 0.25, 0.25], ["La", "4a", 0, 0, 0], ["Ru", "4b", 0.5, 0.5, 0.5], ["O", "24e", 0.273, 0, 0]], "relaxed_in": "r²SCAN", "starting_structure": "a guess, made by putting other elements into another crystal's structure, with its cell estimated from like compounds, by learned potentials and a fit to DFT's volumes"}, "values": {"magnetic_order": "antiferromagnetic", "kind_of_order_is_decided_in_this_method": true, "net_moment_μB_per_formula_unit": 0.0, "site_moments_μB": {"Ru": [1.6, -1.6], "O": [0.1, -0.1]}, "with_spin_orbit": {"sizes_of_spin_moments_μB": {"Ru": 1.6}}, "without_it_on_the_same_k_points": {"sizes_of_spin_moments_μB": {"Ru": 1.6}}, "list_of_orders": [{"order": "the ground state's order (spins opposed in 2/3 of the Ru–Ru pairs at 6.12 Å)", "energy_meV_per_magnetic_atom": -38}, {"order": "spins opposed in half of the Ru–Ru pairs at 6.12 Å", "energy_meV_per_magnetic_atom": -30}, {"order": "parallel spins", "energy_meV_per_magnetic_atom": 0}, {"order": "no moments", "energy_meV_per_magnetic_atom": 1000}]}, "ground_state": {"method": "r²SCAN", "program": "dft", "energy_above_hull_meV_per_atom": 0}, "notes_on_the_results": {"notes": ["By their coarse meshes of k-points, the list's energies can be several meV off.", "The crystal's relaxation began in space group C2/m with 10 atoms in the primitive cell, and ended within 0.03 Å of the higher symmetry of space group Fm-3m.", "Spins are opposed in 2/3 of the Ru–Ru pairs at 6.12 Å and in none at 8.65 Å. The spins form alternating (100) layers, 4.3 Å apart. With its spins parallel, the net moment is 3.00 μB per formula unit, which counts the spin outside the spheres too.", "This is the lowest state found from four collinear starts. The list's distances and energies, per Ru, are from rougher runs with fewer k-points, on the structure relaxed from parallel spins. With the two compared states relaxed and with the full k-points, this state lies 38 meV per Ru below parallel spins. In the list, the state at +1000 is a metal.", "Without a U, the gap in r²SCAN of a compound with moments on an open d shell can be several times too narrow."]}}